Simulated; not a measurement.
{"formula": "SrZnPoO5", "space_group": "C2/c", "property": "effective masses", "method": {"name": "r²SCAN without spin–orbit coupling or phonons, as the bare bands' conductivity masses, averaged over each edge's carriers at 300 K", "program": "The DFT code and BoltzTraP2 26.3.1"}, "notes": ["A carrier's mass is the harmonic mean over directions.", "The distance to the next band is the least at one k-point, among the states within 0.1 eV of the edge.", "Spin–orbit coupling on its heavy atoms can change the masses markedly.", "Coordinates of k are in the reciprocal axes of the conventional cell.", "The remaining notes are on the crystal's structure and ground state.", "Nearly all the compounds of Po from which the hull is built are copies of like elements' compounds, so a missing competing phase is likelier than usual.", "The gap of an oxide of Zn, Cd, In or tetravalent Sn in r²SCAN is often half the real one."], "caution": "Some of these results are doubtful; see the notes after them.", "values": {"electron_mass_mₑ": 0.38, "electron_masses_by_direction_mₑ": {"at 2° from the normal to the bc plane": 0.34, "along b": 0.36, "at 2° from c": 0.47}, "electron_density_of_states_mass_mₑ": 0.37, "effective_density_of_conduction_states_at_300_K_per_cm3": 5.6e+18, "conduction_bottom_at": "Γ", "distance_to_the_next_conduction_band_eV": 1.81, "hole_mass_mₑ": 2.7, "hole_masses_by_direction_mₑ": {"along b": 1.7, "at 10° from the normal to the bc plane": 3.1, "at 10° from c": 5.2}, "hole_density_of_states_mass_mₑ": 7.1, "effective_density_of_valence_states_at_300_K_per_cm3": 4.8e+20, "valence_top_at": "zone-boundary point k = (0.5, 0.5, 0)", "distance_to_the_next_valence_band_eV": 0.0}, "structure": {"cell": {"a": 6.974, "b": 9.584, "c": 7.723, "beta": 114.16}, "sites": [["Sr", "4e", 0, 0.3353, 0.25], ["Zn", "4e", 0, 0.6915, 0.25], ["Po", "4a", 0, 0, 0], ["O", "4e", 0, 0.0757, 0.25], ["O", "8f", 0.0998, 0.1979, 0.5941], ["O", "8f", 0.1944, 0.4462, 0.9193]], "relaxed_in": "r²SCAN", "starting_structure": "a guess, made by putting other elements into another crystal's structure, with its cell estimated from like compounds, by learned potentials and a fit to DFT's volumes"}, "ground_state": {"method": "r²SCAN", "program": "dft", "energy_above_hull_meV_per_atom": 18, "magnetic_order": "none"}, "notes_on_the_results": {"notes": ["The gap of these bands, 1.06 eV, is well under HSE06's with spin–orbit coupling, 2.08, so their edges may be other states than the real ones, or have other shapes."], "on_the_method": {"known_error": "These bands' gap is far from HSE06's, which our tests don't cover, and a light band's mass can then be off by a factor of two or more."}}, "run_times": {"this_property": ["r²SCAN single point with band energies, 5 runs (16 atoms, 45 k-points): from 19 s (bands at 72 k-points) to 48 s (bands at 320 k-points) on 16 vCPUs (Intel Xeon), summing to 2.9 min.", "BoltzTraP2, band interpolation and Boltzmann transport (16 atoms, 7 bands, 590 irreducible k-points): 6 s on 4 vCPUs (AMD EPYC).", "Together these used 46 vCPU-minutes."]}}